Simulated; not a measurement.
{"series": "Core-level shifts of As in monoclinic ZrO₂", "what_changes": "its site, its partner and the charge", "about": "These values are gathered from the members' own records, and the series may have further members that aren't given here. A pair of members is compared in the methods that have both. The methods disagree on it if two put it in opposite orders, each by more than any stated margin, and it's otherwise too close to tell if one is within that margin. Signs are counted likewise. A percentage is null where the mean size is within the margin. Agreement between methods doesn't show that they're right.", "quantities": [{"quantity": "its As 3d shift, against the line of As_Zr(+1) in the same crystal, in eV", "methods_and_checks": ["Each is a ΔSCF shift in VASP, with a whole core hole, on r²SCAN's structure in a cell of 144 sites, and is positive for a higher binding energy. A small v is a vacancy. This method missed its lab check: r²SCAN's shifts of hosts' atoms were a mean 56% off those measured for the same bonds at surfaces, at interfaces and in films, mostly too large at charged defects and too small at neutral ones, and its shifts of guests were 89% off. That of Si–H in silicon had the wrong sign, and no metal's line was checked. This PAW file for As freezes the shallow 3d shell that holds the hole, which can put its shifts off, above all beside O or F. "], "members": [{"member": "As_O(+1)", "note": "The As has 2 O at 1.97 to 2.48 Å and 4 Zr at 2.54 to 2.79 Å. The empty site of O is of kind 2 of 2, which has 3 Zr at 2.05 to 2.16 Å in the perfect crystal.", "r²SCAN": -4.02, "HSE06": -4.02, "PBEsol": -3.6}, {"member": "As_O(-1)", "note": "The As has 5 Zr at 2.46 to 3.08 Å and 8 O at 2.75 to 3.11 Å. The site of O that holds As is of kind 2 of 2, which has 3 Zr at 2.05 to 2.16 Å in the perfect crystal.", "r²SCAN": -6.31, "HSE06": -6.42, "PBEsol": -5.69}, {"member": "As_Zr(-1)", "note": "The As has 3 O at 1.82 to 1.86 Å.", "r²SCAN": -1.68, "HSE06": -1.66, "PBEsol": -1.53}], "agreement": {"margin": 0.1, "all methods": {"on_each_member's_sign": {"agree": 3, "disagree": 0}, "on_each_pair's_order": {"agree": 3, "disagree": 0}}, "HSE06 against r²SCAN": {"on_each_member's_sign": {"agree": 3, "disagree": 0}, "on_each_pair's_order": {"agree": 3, "disagree": 0}, "mean_difference": -0.03, "mean_absolute_difference_as_percent_of_the_mean_size": 1.1, "mean_absolute_difference_in_changes_between_members_as_percent_of_their_mean_size": 2.8}, "PBEsol against r²SCAN": {"on_each_member's_sign": {"agree": 3, "disagree": 0}, "on_each_pair's_order": {"agree": 3, "disagree": 0}, "mean_difference": 0.397, "mean_absolute_difference_as_percent_of_the_mean_size": 9.9, "mean_absolute_difference_in_changes_between_members_as_percent_of_their_mean_size": 10.2}}}]}